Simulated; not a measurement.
{"step": "CH3NH* → CH2NH* + H*", "face": "CsCl-type RuSi(110)", "method": "r²SCAN+rVV10 single points in two plane-wave PAW programs, our DFT code and VASP 6.6.1 (at 600 eV, mostly on its GW or hard potentials, with real-space projectors and from a rough start in RPBE), on a saddle and the minima on its two sides, as rev-vdW-DF2 made them from a learned potential's path. They share the slab of 64 atoms, the k-mesh and the smearing. Both values are without spin, so that they can be compared. rev-vdW-DF2 found no moment at the saddle, though r²SCAN may have a lower, magnetic state. The minima needn't be the lowest states of the reactants and products, and a star marks what is adsorbed. This tests the programs, and says nothing of the functional's own error.", "bonded": {"before": "N to 1 Ru and 1 Si", "top": "C to 1 Ru; H to 1 Ru; N to 1 Ru and 1 Si", "after": "C to 1 Ru; H to 1 Ru and 1 Si; N to 1 Ru and 1 Si"}, "top_above_the_minimum_before_it_eV": {"our DFT code": 0.875, "VASP": 0.873, "difference": "0.002 eV, 0.2% of their mean size"}, "top_above_the_minimum_after_it_eV": {"our DFT code": 0.25, "VASP": 0.249, "difference": "0.001 eV, 0.4% of their mean size"}, "run_times": ["r²SCAN+rVV10 single point on a slab in our DFT code, with a search for lower electronic states, 3 runs (70 atoms): 78 to 91 s each on 16 vCPUs (AMD EPYC)."]}